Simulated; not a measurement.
{"formula": "LaAt4", "space_group": "P-1", "property": "Bader charges", "method": {"name": "r²SCAN+rVV10, with Bader's analysis of the density", "program": "our DFT code", "known_error": "In our tests on over 100 crystals, our DFT code's and VASP's mean charges of an element differed by 0.01 e in the median, and by about 0.3 e at most, in perchlorates, where our DFT code's match a calculation with all the electrons."}, "notes": ["Sites are numbered by element in the order of the structure's list, and are given only where an element's atoms differ by 0.05 e or more.", "A Bader charge is not an oxidation state: in a salt it's usually smaller, and in an alloy it also counts how the atoms share the space.", "Our own script averages the atoms' charges, and gives any maximum of the density on a bond between two like atoms of a non-metal or metalloid to those atoms.", "The values leave out spin–orbit coupling.", "The remaining notes are on the crystal's structure and ground state.", "Nearly all the compounds of At from which the hull is built are copies of like elements' compounds, so a missing competing phase is likelier than usual.", "Spin–orbit coupling, left out unless a result names it, is strong in At. In our r²SCAN tests it raised four astatides' formation energies by 0.2 eV per At atom, lowered KAtF₄'s by as much, and narrowed the astatides' gaps by up to 0.9 eV.", "The gap in r²SCAN+rVV10 is typically 20 to 30% too narrow, by our tests.", "With spin–orbit coupling a gap in r²SCAN+rVV10 is usually too narrow, so it needn't be nearer the real one than the gap without."], "values": {"mean_charges_e": {"La": 1.76, "At": -0.44}, "charges_of_unlike_sites_e": {"At1": -0.45, "At2": -0.58, "At3": -0.15, "At4": -0.58}, "mean_basin_volumes_Å3": {"La": 23.6, "At": 50.9}}, "structure": {"cell": {"a": 7.991, "b": 8.548, "c": 8.361, "alpha": 68.05, "beta": 69.77, "gamma": 62.54}, "sites": [["La", "2i", 0.1486, 0.1999, 0.0034], ["At", "2i", 0.0963, 0.5835, 0.6695], ["At", "2i", 0.1595, 0.9986, 0.7389], ["At", "2i", 0.3192, 0.4685, 0.1211], ["At", "2i", 0.4153, 0.8579, 0.261]], "relaxed_in": "r²SCAN+rVV10", "starting_structure": "a guess, made by putting other elements into another crystal's structure, with its cell estimated from like compounds, by learned potentials and a fit to DFT's volumes"}, "ground_state": {"method": "r²SCAN+rVV10", "program": "our DFT code", "energy_above_hull_meV_per_atom": 28, "magnetic_order": "none"}, "run_times": {"this_property": ["Our DFT code, r²SCAN+rVV10 single point with Bader charges (10 atoms, 100 k-points): 18 s on 16 vCPUs (AMD EPYC)."]}}